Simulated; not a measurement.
{"material": "F-43m BAs(110) on I-42d CuInSe₂(110)", "family": "junctions of semiconductors and insulators", "design": {"substrate": "CuInSe2", "film": "BAs", "fit": 1}, "method": "One abrupt interface between two stoichiometric slabs in vacuum, at 0 K, with the film strained to the substrate. Indices are on the axes of each space group's standard setting. Each crystal was relaxed beforehand in r²SCAN+rVV10 in VASP. The learned potential PET-MAD ranked its faces and endings, and with D3 chose the arrangement, and but for magnetic metals and some other magnets set the film's thinning and inner displacements and each slab's far face, which DFT holds as they are. r²SCAN+rVV10 in our DFT code (PAW, 480 eV, dipole correction) relaxed up to 6 Å on each side of the interface, and the same atoms of each slab alone, for up to three pairs of endings. The values are those of the pair with the highest work of separation less the cost of its two cuts, which is the potential's less what the bare slabs gain in DFT. Band edges are those of the unstrained bulk crystals in HSE06, plus any spin–orbit shift from r²SCAN in VASP, lined up by the atoms' potentials in each slab's middle, and followed to the interface along any field there.", "check_against_measurements": {"summary": "The valence offsets were compared with published measurements on 103 pairs, whatever face was measured, and the conduction offsets on 40, many of them derived from measured gaps. They were 0.91 and 0.93 eV off (root mean square). Half of the valence offsets were within 0.38 eV, but 19 missed by over 1 eV, and the worst by 3.9 eV. Sorted afterwards, those with a face that is said to be made neutral by a partly filled plane, or with a warning of a field, did no better than predicting no change, and those with a gap of over 6 eV were about 1.2 eV off. The work and the dipole are unchecked. About a fifth of the library was added after this comparison: most of its magnets, ordered alloys and semimetals, every crystal of over 24 atoms, and those with Pr, Nd or a noble gas.", "properties": {"valence offset": {"bar": "missed, with a mean error in a change of 0.92 eV, against a bar of 0.35 and 1.76 for predicting no change", "least_change_taken_as_resolved": "0.95 eV"}, "conduction offset": {"bar": "missed, with a mean error in a change of 0.70 eV, against a bar of 0.35 and 1.42 for predicting no change", "least_change_taken_as_resolved": "0.95 eV"}}}, "known_limit": "Our DFT code often warns that a k-mesh, which is shifted off Γ, lacks the crystal's symmetry. For 107 bulk crystals with that warning, the HSE06 gaps were within 0.1 eV of VASP's. Its effect on the slabs is untested.", "warnings": ["Nothing tests how far the two crystals would react in time, or whether this interface could be grown. Other faces, endings or oxygen contents can give very different values."], "caution": "Some of these results are doubtful; see the notes after them.", "substrate": {"formula": "CuInSe2", "space_group": "I-42d", "lattice_lengths_A": [5.786, 5.786, 11.613], "face": "(110)", "cells_in_the_ending": 1, "outer_planes_before_relaxing": "CuInSe₂, CuInSe₂ at 2.2 Å", "on_the_relaxed_bare_face": "each element's outermost atom lies at a depth of 0.0 Å for Se, 0.8 Å for In and 0.9 Å for Cu", "hse06_gap_eV": 0.74, "r2scan_rvv10_gap_without_spin_orbit_coupling_eV": 0.03, "spin_orbit_coupling_included": true, "bare_ionisation_energy_eV": 5.54, "bare_electron_affinity_eV": 4.8}, "film": {"formula": "BAs", "space_group": "F-43m", "lattice_lengths_A": [4.78, 4.78, 4.78], "face": "(110)", "cells_in_the_ending": 1, "outer_planes_before_relaxing": "BAs, BAs at 1.7 Å", "on_the_relaxed_bare_face": "each element's outermost atom lies at a depth of 0.0 Å for As and 0.5 Å for B", "note": "The lattice lengths are the unstrained crystal's, and the bare levels the strained film's.", "hse06_gap_eV": 1.75, "r2scan_rvv10_gap_without_spin_orbit_coupling_eV": 1.34, "spin_orbit_coupling_included": true, "bare_ionisation_energy_eV": 5.38, "bare_electron_affinity_eV": 3.63}, "fit": "6 cells of BAs(110) on 2 of CuInSe₂(110), with [1-1-1] along [1-10], in 95.0 Å² and 256 atoms; the film is strained by −0.8% and −1.2% in the plane and +0.4% along its normal", "values": {"valence_offset_eV": 0.51, "conduction_offset_eV": 1.52, "work_of_separation_J_per_m2": 0.93, "shortest_distance_across_A": 2.03, "interface_dipole_eV": 0.34, "alignment": "staggered (type II), with the lower conduction edge in CuInSe₂ and the higher valence edge in BAs"}, "standard_errors": {"valence_offset_eV": 0.2, "conduction_offset_eV": 0.2, "interface_dipole_eV": 0.2}, "definitions": {"valence_offset_eV": "The film's valence edge less the substrate's.", "conduction_offset_eV": "The film's conduction edge less the substrate's.", "work_of_separation_J_per_m2": "The energy to part the interface into two relaxed slabs, with the film still strained.", "shortest_distance_across_A": "The shortest distance between an atom of the substrate and one of the film.", "interface_dipole_eV": "How far joining raises the film's levels against the substrate's, from where a common vacuum level puts them.", "standard_errors": "Rough allowances for tied endings, a field in a slab, charge in r²SCAN's bands or a semimetal's gap on the k-mesh. They aren't statistical, and leave out the method's own error."}, "search": ["the learned potential PET-MAD, with D3's dispersion, relaxed 32 placings, and has a work of separation of 0.97 J/m² for this one", "CuInSe₂ ends, before relaxing and in one cell of its face, in CuInSe₂, CuInSe₂ at 2.2 Å", "BAs ends, before relaxing and in one cell of its face, in BAs, BAs at 1.7 Å"], "other_endings": [], "bonding": "shortest distance across 2.03 Å (B–Se, the film's atom first); contacts within 1.17 times their covalent radii and 0.7 Å of both atoms' shortest: B–Se 4.2 per nm² at 2.03–2.15 Å, B–Cu 1.1 per nm² at 2.11 Å, B–In 1.1 per nm² at 2.29 Å, As–Cu 2.1 per nm² at 2.33–2.57 Å, As–In 2.1 per nm² at 2.56–2.76 Å, As–Se 1.1 per nm² at 2.77 Å", "structure": {"cell_A": [[4.713, 6.689, 0.0], [-9.493, 6.689, 0.0], [0.0, 0.0, 60.48]], "symbols": "Se Cu In Se Se Cu In Se Se Cu In Se Se Cu In Se Se Cu In Se Se Cu In Se Se Cu In Se Se Cu In Se Se Cu In Se Se Cu In Se Se Cu In Se Se Cu In Se Se Cu In Se Se Cu In Se Se Cu In Se Se Cu In Se Se Cu In Se Se Cu In Se Se Cu In Se Se Cu In Se Se Cu In Se Se Cu In Se B As B As B As B As B As B As B As B As B As B As B As B As B As B As B As B As B As B As B As B As B As B As B As B As B As B As B As B As B As B As B As B As B As B As B As B As B As B As B As B As B As B As B As B As B As B As B As B As B As B As B As B As B As B As B As B As B As B As B As B As B As B As B As B As B As B As B As B As B As B As B As B As B As B As B As B As B As B As B As B As B As B As B As B As", "substrate_atoms": 88, "positions_from_the_learned_potential_A": [[-4.78, 10.77, 8.07], [-6.83, 9.76, 8.79], [-1.91, 6.52, 8.77], [-6.94, 7.62, 7.9], [1.19, 4.34, 10.12], [-6.18, 6.82, 10.01], [-3.58, 9.95, 10.22], [-3.76, 7.38, 10.35], [-7.21, 7.45, 12.12], [4.7, 6.68, 12.22], [2.36, 3.38, 12.24], [-4.69, 10.96, 12.37], [-3.51, 7.63, 14.16], [-1.2, 3.34, 14.29], [-5.94, 6.69, 14.29], [1.1, 4.08, 14.41], [-4.84, 10.77, 16.21], [2.36, 3.34, 16.33], [0.0, 0.0, 16.33], [-7.06, 7.63, 16.46], [1.24, 4.28, 18.26], [-5.94, 6.69, 18.38], [-3.59, 10.03, 18.38], [-3.65, 7.42, 18.5], [-7.2, 7.42, 20.3], [0.0, 0.0, 20.42], [2.36, 3.34, 20.42], [-4.7, 10.97, 20.55], [-3.51, 7.63, 22.35], [-1.2, 3.34, 22.47], [-5.94, 6.69, 22.47], [1.1, 4.08, 22.59], [-4.87, 10.85, 24.38], [-7.09, 10.0, 24.43], [-0.0, 0.1, 24.57], [-7.03, 7.65, 24.65], [1.17, 4.28, 26.25], [-6.03, 6.8, 26.77], [-3.39, 9.89, 26.27], [-3.57, 7.36, 26.58], [-7.57, 7.87, 28.34], [-0.53, 1.37, 28.99], [-6.85, 10.31, 28.26], [-4.26, 10.12, 28.76], [-2.39, 4.08, 8.07], [0.28, 9.76, 8.79], [-9.01, 6.52, 8.77], [0.16, 7.62, 7.9], [-5.91, 4.34, 10.12], [0.92, 6.82, 10.01], [-1.19, 3.27, 10.22], [3.34, 7.38, 10.35], [-0.11, 7.45, 12.12], [-2.4, 6.68, 12.22], [-4.74, 3.38, 12.24], [-2.3, 4.27, 12.37], [-1.12, 0.94, 14.16], [-3.59, 10.03, 14.29], [1.16, 6.69, 14.29], [-1.29, 10.77, 14.41], [-2.45, 4.08, 16.21], [-0.03, 10.03, 16.33], [-2.39, 6.69, 16.33], [0.05, 7.63, 16.46], [-5.86, 4.28, 18.26], [1.16, 6.69, 18.38], [-1.2, 3.34, 18.38], [3.46, 7.42, 18.5], [-0.1, 7.42, 20.3], [-2.39, 6.69, 20.42], [-0.03, 10.03, 20.42], [-2.31, 4.28, 20.55], [-1.12, 0.94, 22.35], [-3.59, 10.03, 22.47], [1.16, 6.69, 22.47], [-1.29, 10.77, 22.59], [-2.36, 3.97, 24.46], [-4.64, 3.32, 24.41], [-2.36, 6.55, 24.42], [0.01, 7.63, 24.65], [-5.87, 4.44, 26.21], [1.1, 6.62, 26.55], [-1.23, 3.32, 26.81], [3.37, 7.39, 26.77], [0.41, 6.83, 28.83], [-1.9, 6.93, 28.36], [-5.54, 4.64, 28.79], [-2.81, 4.74, 28.43], [-4.83, 5.61, 52.04], [-1.36, 10.8, 52.58], [-7.3, 7.55, 50.73], [-5.33, 7.0, 50.71], [-4.92, 5.87, 49.0], [-1.39, 10.89, 49.02], [-0.99, 9.78, 47.32], [-5.32, 6.99, 47.32], [-4.92, 5.88, 45.62], [-1.39, 10.89, 45.62], [-0.99, 9.78, 43.93], [-5.32, 6.99, 43.93], [-4.92, 5.88, 42.23], [-1.39, 10.89, 42.23], [-7.3, 7.55, 40.53], [-5.32, 6.99, 40.53], [-4.92, 5.88, 38.83], [-1.39, 10.89, 38.83], [-0.99, 9.78, 37.14], [-5.32, 6.99, 37.14], [-4.92, 5.88, 35.44], [-1.39, 10.89, 35.44], [-0.99, 9.77, 33.77], [-5.31, 6.98, 33.75], [-4.89, 5.89, 32.06], [-1.38, 10.9, 32.09], [-0.98, 9.76, 30.46], [-5.26, 6.93, 30.32], [-0.09, 2.27, 52.04], [3.39, 7.46, 52.58], [-2.55, 4.2, 50.73], [-0.58, 3.66, 50.71], [-0.18, 2.53, 49.0], [3.36, 7.54, 49.02], [3.76, 6.44, 47.32], [-0.57, 3.64, 47.32], [-0.18, 2.54, 45.62], [3.36, 7.55, 45.62], [3.76, 6.44, 43.93], [-0.57, 3.64, 43.93], [-0.18, 2.54, 42.23], [3.36, 7.55, 42.23], [-2.55, 4.21, 40.53], [-0.57, 3.64, 40.53], [-0.18, 2.54, 38.83], [3.36, 7.55, 38.83], [3.76, 6.44, 37.14], [-0.57, 3.64, 37.14], [-0.18, 2.54, 35.44], [3.36, 7.55, 35.44], [3.76, 6.44, 33.76], [-0.56, 3.64, 33.75], [-0.15, 2.57, 32.06], [3.37, 7.58, 32.09], [3.83, 6.53, 30.41], [-0.51, 3.52, 30.27], [-1.68, 6.73, 52.04], [-2.92, 5.23, 52.58], [-4.14, 8.66, 50.73], [-2.17, 8.12, 50.71], [-1.77, 6.99, 49.0], [-2.95, 5.31, 49.02], [-2.55, 4.21, 47.32], [-2.17, 8.1, 47.32], [-1.77, 6.99, 45.62], [-2.95, 5.32, 45.62], [-2.55, 4.21, 43.93], [-2.17, 8.1, 43.93], [-1.77, 6.99, 42.23], [-2.95, 5.32, 42.23], [-4.14, 8.67, 40.53], [-2.17, 8.1, 40.53], [-1.77, 6.99, 38.83], [-2.95, 5.32, 38.83], [-2.55, 4.21, 37.14], [-2.17, 8.1, 37.14], [-1.77, 6.99, 35.44], [-2.95, 5.32, 35.44], [-2.54, 4.2, 33.73], [-2.19, 8.09, 33.74], [-1.8, 7.01, 32.02], [-2.93, 5.28, 31.99], [-2.47, 4.03, 30.31], [-2.19, 8.14, 30.32], [-6.43, 10.07, 52.04], [-7.67, 8.57, 52.58], [0.6, 5.32, 50.73], [2.57, 4.77, 50.71], [-6.52, 10.33, 49.0], [-7.69, 8.66, 49.02], [-7.3, 7.55, 47.32], [2.58, 4.76, 47.32], [-6.52, 10.34, 45.62], [-7.69, 8.66, 45.62], [-7.3, 7.55, 43.93], [2.58, 4.76, 43.93], [-6.52, 10.34, 42.23], [-7.69, 8.66, 42.23], [0.6, 5.32, 40.53], [2.58, 4.76, 40.53], [-6.52, 10.34, 38.83], [-7.69, 8.66, 38.83], [-7.3, 7.55, 37.14], [2.58, 4.76, 37.14], [-6.52, 10.34, 35.44], [-7.69, 8.66, 35.44], [-7.28, 7.56, 33.71], [2.57, 4.77, 33.76], [-6.53, 10.38, 32.04], [-7.68, 8.68, 31.99], [-7.22, 7.45, 30.34], [2.54, 4.95, 30.43], [1.47, 7.84, 52.04], [0.23, 6.34, 52.58], [-0.99, 9.78, 50.73], [0.98, 9.23, 50.71], [1.38, 8.1, 49.0], [0.21, 6.43, 49.02], [0.6, 5.32, 47.32], [0.98, 9.22, 47.32], [1.38, 8.11, 45.62], [0.21, 6.43, 45.62], [0.6, 5.32, 43.93], [0.98, 9.22, 43.93], [1.38, 8.11, 42.23], [0.21, 6.43, 42.23], [-0.99, 9.78, 40.53], [0.98, 9.22, 40.53], [1.38, 8.11, 38.83], [0.21, 6.43, 38.83], [0.6, 5.32, 37.14], [0.98, 9.22, 37.14], [1.38, 8.11, 35.44], [0.21, 6.43, 35.44], [0.59, 5.31, 33.77], [0.98, 9.22, 33.77], [1.37, 8.04, 32.13], [0.15, 6.41, 32.1], [0.56, 5.39, 30.35], [0.93, 9.12, 30.49], [-3.27, 11.19, 52.04], [-4.51, 9.68, 52.58], [3.76, 6.43, 50.73], [-3.77, 12.58, 50.71], [-3.36, 11.45, 49.0], [-4.54, 9.77, 49.02], [-4.14, 8.67, 47.32], [-3.76, 12.56, 47.32], [-3.36, 11.45, 45.62], [-4.54, 9.78, 45.62], [-4.14, 8.67, 43.93], [-3.76, 12.56, 43.93], [-3.36, 11.45, 42.23], [-4.54, 9.78, 42.23], [3.76, 6.44, 40.53], [-3.76, 12.56, 40.53], [-3.36, 11.45, 38.83], [-4.54, 9.78, 38.83], [-4.14, 8.67, 37.14], [-3.76, 12.56, 37.14], [-3.36, 11.45, 35.44], [-4.54, 9.78, 35.44], [-4.16, 8.67, 33.75], [-3.76, 12.57, 33.76], [-3.37, 11.41, 32.11], [-4.57, 9.78, 32.05], [-4.14, 8.7, 30.33], [-3.79, 12.59, 30.53]], "relaxed_positions_A": [[-4.78, 10.77, 8.07], [-6.83, 9.76, 8.79], [-1.91, 6.52, 8.77], [-6.94, 7.62, 7.9], [1.19, 4.34, 10.12], [-6.18, 6.82, 10.01], [-3.58, 9.95, 10.22], [-3.76, 7.38, 10.35], [-7.21, 7.45, 12.12], [4.7, 6.68, 12.22], [2.36, 3.38, 12.24], [-4.69, 10.96, 12.37], [-3.51, 7.63, 14.16], [-1.2, 3.34, 14.29], [-5.94, 6.69, 14.29], [1.1, 4.08, 14.41], [-4.84, 10.77, 16.21], [2.36, 3.34, 16.33], [0.0, 0.0, 16.33], [-7.06, 7.63, 16.46], [1.24, 4.28, 18.26], [-5.94, 6.69, 18.38], [-3.59, 10.03, 18.38], [-3.65, 7.42, 18.5], [-7.2, 7.42, 20.3], [0.0, 0.0, 20.42], [2.36, 3.34, 20.42], [-4.7, 10.97, 20.55], [-3.51, 7.63, 22.35], [-1.2, 3.34, 22.47], [-5.94, 6.69, 22.47], [1.1, 4.08, 22.59], [-4.87, 10.87, 24.37], [-7.09, 10.02, 24.43], [0.03, 0.13, 24.56], [-7.01, 7.67, 24.66], [1.21, 4.3, 26.28], [-6.08, 6.79, 26.8], [-3.37, 9.91, 26.25], [-3.55, 7.39, 26.6], [-7.62, 7.88, 28.36], [-0.62, 1.32, 28.94], [-6.77, 10.3, 28.26], [-4.2, 10.15, 28.8], [-2.39, 4.08, 8.07], [0.28, 9.76, 8.79], [-9.01, 6.52, 8.77], [0.16, 7.62, 7.9], [-5.91, 4.34, 10.12], [0.92, 6.82, 10.01], [-1.19, 3.27, 10.22], [3.34, 7.38, 10.35], [-0.11, 7.45, 12.12], [-2.4, 6.68, 12.22], [-4.74, 3.38, 12.24], [-2.3, 4.27, 12.37], [-1.12, 0.94, 14.16], [-3.59, 10.03, 14.29], [1.16, 6.69, 14.29], [-1.29, 10.77, 14.41], [-2.45, 4.08, 16.21], [-0.03, 10.03, 16.33], [-2.39, 6.69, 16.33], [0.05, 7.63, 16.46], [-5.86, 4.28, 18.26], [1.16, 6.69, 18.38], [-1.2, 3.34, 18.38], [3.46, 7.42, 18.5], [-0.1, 7.42, 20.3], [-2.39, 6.69, 20.42], [-0.03, 10.03, 20.42], [-2.31, 4.28, 20.55], [-1.12, 0.94, 22.35], [-3.59, 10.03, 22.47], [1.16, 6.69, 22.47], [-1.29, 10.77, 22.59], [-2.29, 3.97, 24.52], [-4.57, 3.38, 24.4], [-2.38, 6.55, 24.44], [-0.02, 7.68, 24.6], [-5.85, 4.46, 26.2], [1.03, 6.63, 26.45], [-1.18, 3.29, 26.94], [3.32, 7.35, 26.68], [0.56, 6.87, 28.84], [-1.76, 6.92, 28.37], [-5.55, 4.64, 28.79], [-2.82, 4.79, 28.46], [-4.84, 5.58, 52.06], [-1.37, 10.77, 52.6], [-7.3, 7.51, 50.75], [-5.33, 6.97, 50.73], [-4.93, 5.84, 49.02], [-1.39, 10.85, 49.04], [-1.0, 9.75, 47.34], [-5.33, 6.95, 47.34], [-4.93, 5.85, 45.64], [-1.4, 10.86, 45.64], [-1.0, 9.75, 43.95], [-5.33, 6.95, 43.95], [-4.93, 5.85, 42.25], [-1.4, 10.86, 42.25], [-7.3, 7.52, 40.55], [-5.33, 6.95, 40.55], [-4.93, 5.85, 38.86], [-1.4, 10.86, 38.85], [-1.0, 9.75, 37.16], [-5.33, 6.95, 37.16], [-4.93, 5.85, 35.46], [-1.4, 10.86, 35.46], [-1.0, 9.73, 33.78], [-5.32, 6.95, 33.77], [-4.91, 5.86, 32.07], [-1.37, 10.86, 32.11], [-0.99, 9.74, 30.43], [-5.29, 6.92, 30.33], [-0.09, 2.23, 52.06], [3.38, 7.42, 52.6], [-2.56, 4.17, 50.75], [-0.59, 3.62, 50.73], [-0.18, 2.5, 49.02], [3.35, 7.51, 49.04], [3.75, 6.4, 47.34], [-0.58, 3.61, 47.34], [-0.18, 2.5, 45.64], [3.35, 7.51, 45.64], [3.75, 6.4, 43.95], [-0.58, 3.61, 43.95], [-0.18, 2.5, 42.25], [3.35, 7.51, 42.25], [-2.56, 4.17, 40.55], [-0.58, 3.61, 40.55], [-0.18, 2.5, 38.86], [3.35, 7.51, 38.85], [3.75, 6.4, 37.16], [-0.58, 3.61, 37.16], [-0.18, 2.5, 35.46], [3.35, 7.51, 35.46], [3.75, 6.41, 33.76], [-0.57, 3.61, 33.77], [-0.15, 2.55, 32.06], [3.37, 7.58, 32.09], [3.8, 6.51, 30.39], [-0.52, 3.52, 30.26], [-1.69, 6.69, 52.06], [-2.93, 5.19, 52.6], [-4.15, 8.63, 50.75], [-2.18, 8.08, 50.73], [-1.78, 6.96, 49.02], [-2.95, 5.28, 49.04], [-2.56, 4.17, 47.34], [-2.18, 8.07, 47.34], [-1.78, 6.96, 45.64], [-2.96, 5.28, 45.64], [-2.56, 4.17, 43.95], [-2.18, 8.07, 43.95], [-1.78, 6.96, 42.25], [-2.96, 5.28, 42.25], [-4.15, 8.63, 40.55], [-2.18, 8.07, 40.55], [-1.78, 6.96, 38.86], [-2.96, 5.28, 38.85], [-2.56, 4.17, 37.16], [-2.18, 8.07, 37.16], [-1.78, 6.96, 35.46], [-2.96, 5.28, 35.46], [-2.55, 4.17, 33.75], [-2.19, 8.06, 33.76], [-1.81, 6.98, 32.03], [-2.95, 5.25, 32.01], [-2.5, 4.0, 30.31], [-2.2, 8.11, 30.32], [-6.43, 10.04, 52.06], [-7.68, 8.54, 52.6], [0.6, 5.28, 50.75], [2.57, 4.74, 50.73], [-6.52, 10.3, 49.02], [-7.7, 8.62, 49.04], [-7.3, 7.52, 47.34], [2.57, 4.72, 47.34], [-6.52, 10.3, 45.64], [-7.7, 8.63, 45.64], [-7.3, 7.52, 43.95], [2.57, 4.72, 43.95], [-6.52, 10.3, 42.25], [-7.7, 8.63, 42.25], [0.6, 5.29, 40.55], [2.57, 4.72, 40.55], [-6.52, 10.3, 38.86], [-7.7, 8.63, 38.85], [-7.3, 7.52, 37.16], [2.57, 4.72, 37.16], [-6.52, 10.3, 35.46], [-7.7, 8.63, 35.46], [-7.29, 7.52, 33.74], [2.56, 4.74, 33.77], [-6.53, 10.34, 32.07], [-7.69, 8.64, 32.02], [-7.24, 7.42, 30.35], [2.55, 4.89, 30.46], [1.47, 7.81, 52.06], [0.22, 6.31, 52.6], [-1.0, 9.74, 50.75], [0.97, 9.2, 50.73], [1.38, 8.07, 49.02], [0.2, 6.39, 49.04], [0.6, 5.29, 47.34], [0.98, 9.18, 47.34], [1.38, 8.08, 45.64], [0.2, 6.4, 45.64], [0.6, 5.29, 43.95], [0.98, 9.18, 43.95], [1.38, 8.08, 42.25], [0.2, 6.4, 42.25], [-1.0, 9.75, 40.55], [0.98, 9.18, 40.55], [1.38, 8.08, 38.86], [0.2, 6.4, 38.85], [0.6, 5.29, 37.16], [0.98, 9.18, 37.16], [1.38, 8.08, 35.46], [0.2, 6.4, 35.46], [0.58, 5.29, 33.78], [0.98, 9.19, 33.79], [1.37, 8.03, 32.14], [0.15, 6.4, 32.11], [0.58, 5.39, 30.37], [0.91, 9.08, 30.48], [-3.28, 11.15, 52.06], [-4.52, 9.65, 52.6], [3.75, 6.4, 50.75], [-3.77, 12.54, 50.73], [-3.37, 11.41, 49.02], [-4.55, 9.74, 49.04], [-4.15, 8.63, 47.34], [-3.77, 12.53, 47.34], [-3.37, 11.42, 45.64], [-4.55, 9.74, 45.64], [-4.15, 8.63, 43.95], [-3.77, 12.53, 43.95], [-3.37, 11.42, 42.25], [-4.55, 9.74, 42.25], [3.75, 6.4, 40.55], [-3.77, 12.53, 40.55], [-3.37, 11.42, 38.86], [-4.55, 9.74, 38.85], [-4.15, 8.63, 37.16], [-3.77, 12.53, 37.16], [-3.37, 11.42, 35.46], [-4.55, 9.74, 35.46], [-4.16, 8.62, 33.77], [-3.77, 12.54, 33.78], [-3.36, 11.35, 32.12], [-4.58, 9.73, 32.08], [-4.14, 8.67, 30.35], [-3.82, 12.57, 30.59]], "largest_force_eV_per_A": 0.045}, "notes_on_the_results": {"warnings": ["r²SCAN all but closes CuInSe₂'s gap, so its edges are less sure.", "In r²SCAN's narrower gaps the two crystals' bands overlap, so charge that passes between them may make the offsets too small.", "The joined cell has rearranged, moving an atom of In in CuInSe₂ by 1.5 Å, and another search could end elsewhere."]}, "run_times": ["structure search with the learned potential PET-MAD and D3 (256 atoms): 919 s on 16 vCPUs (AMD EPYC).", "r²SCAN+rVV10 potentials and edges of a bulk crystal in our DFT code, 2 runs (2 to 8 atoms): 4 to 10 s each on 16 vCPUs (AMD EPYC).", "HSE06 band edges of a bulk crystal in our DFT code, 2 runs (2 to 8 atoms): 8 to 13 s each on 16 vCPUs (AMD EPYC, Intel Xeon).", "r²SCAN+rVV10 relaxation of a slab in our DFT code, 3 runs (88 to 256 atoms): 147 to 1,001 s each on 16 vCPUs (AMD EPYC, Intel Xeon).", "r²SCAN+rVV10 single point of a slab in our DFT code, 3 runs (88 to 256 atoms): 156 to 893 s each on 16 vCPUs (AMD EPYC, Intel Xeon)."]}